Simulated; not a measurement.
{"material": "Pm-3m HoRh(111) on P6₃/mmc WS₂(0001)", "family": "metals on semiconductors and insulators", "design": {"substrate": "WS2", "film": "HoRh", "fit": 1}, "method": "One abrupt interface between two stoichiometric slabs in vacuum, at 0 K, with the film strained to the substrate. Indices are on the axes of each space group's standard setting. Each crystal was relaxed beforehand in r²SCAN+rVV10 in VASP. The learned potential PET-MAD ranked its faces and endings, and with D3 chose the arrangement, and but for magnetic metals and some other magnets set the film's thinning and inner displacements and each slab's far face, which DFT holds as they are. r²SCAN+rVV10 in our DFT code (PAW, 480 eV, dipole correction) relaxed up to 6 Å on each side of the interface, and the same atoms of each slab alone, for up to three pairs of endings. The values are those of the pair with the highest work of separation less the cost of its two cuts, which is the potential's less what the bare slabs gain in DFT. Band edges are those of the unstrained bulk crystals in HSE06, plus any spin–orbit shift from r²SCAN in VASP, lined up by the atoms' potentials in each slab's middle, and followed to the interface along any field there.", "check_against_measurements": {"summary": "The barriers were compared with published measurements on 249 pairs, whatever face was measured and with a pair's two barriers related by its measured gap, and were 0.45 eV off for electrons and 0.53 for holes (root mean square), with the largest misses on wide gaps. Their differences between two substrates under one metal beat predicting none, though for electrons only narrowly without the gaps of over 5 eV, but those between two metals on one substrate didn't: they were 0.44 eV off against 0.38, though 70% of those measured at 0.2 eV or more had the right sign. The works were compared with those of 62 pairs, mostly from liquid drops on ceramics or glass and then raised by 28% (the median by which the solid metals' calculated surface energies exceed their liquids' measured surface tensions), and were 0.76 J/m² too high on average, most of all on nitrides, SiC and diamond, and their differences were worse than predicting none (1.04 against 0.54 J/m²). The dipole is unchecked. Where two metals' barriers were calculated to differ by 0.65 eV or more, the measured difference was typically a third of that, so a ranking of metals is the calculation's, and may not hold in real contacts. The 25 electron barriers that were calculated at 0.6 eV or less, with 1.5 eV or more for holes, were 0.5 eV too low on average. About a fifth of the library was added after this comparison: most of its magnets, ordered alloys and semimetals, every crystal of over 24 atoms, and those with Pr, Nd or a noble gas. Eleven electron barriers with those metals, seven of them Cr's, were then 0.77 eV off, or 0.43 without Cr on BN, which was 2.2 eV too low. Three more were stopped unfinished.", "properties": {"electron barrier": {"bar": "missed, with an error in a change of substrate of 0.63 eV, against a bar of 0.40 and 1.31 for predicting no change", "least_change_taken_as_resolved": "0.65 eV"}, "hole barrier": {"bar": "missed, with an error in a change of substrate of 0.80 eV, against a bar of 0.40 and 1.71 for predicting no change", "least_change_taken_as_resolved": "0.8 eV"}}, "failed": {"a barrier's change between two metals on one substrate": "an error of 0.44 eV, against a bar of 0.40 and 0.38 for predicting no change", "work of separation": "an error in a change of 1.04 J/m², against a bar of 0.45 and 0.54 for predicting no change"}}, "known_limit": "Against measurements of liquid metals on crystals with a gap, this method's works of separation did worse than predicting no change. They are those of ideal, clean faces, and can be many times the measured ones, above all on diamond, SiC and nitrides. Where our DFT code holds a lanthanide's 4f shell in the core, it uses pslibrary's PAW files with an added f projector. That projector was set by agreement with VASP, so a repeat in VASP isn't wholly independent.", "warnings": ["The 4f electrons of Ho are held in the core, as for a trivalent atom, by pslibrary's PAW files with an added f projector that was set by agreement with VASP.", "Nothing tests how far the two crystals would react in time, or whether this interface could be grown. Other faces, endings or oxygen contents can give very different values."], "substrate": {"formula": "WS2", "space_group": "P6_3/mmc", "lattice_lengths_A": [3.167, 3.167, 12.419], "face": "(0001)", "cells_in_the_ending": 1, "outer_planes_before_relaxing": "S, W at 1.6 Å", "on_the_relaxed_bare_face": "each element's outermost atom lies at a depth of 0.0 Å for S and 1.6 Å for W", "hse06_gap_eV": 1.5, "r2scan_rvv10_gap_without_spin_orbit_coupling_eV": 1.11, "spin_orbit_coupling_included": true, "bare_ionisation_energy_eV": 5.46, "bare_electron_affinity_eV": 3.95}, "film": {"formula": "HoRh", "space_group": "Pm-3m", "lattice_lengths_A": [3.374, 3.374, 3.374], "face": "(111)", "cells_in_the_ending": 1, "outer_planes_before_relaxing": "Rh, Ho at 1.0 Å, Rh at 1.9 Å, Ho at 2.9 Å", "on_the_relaxed_bare_face": "each element's outermost atom lies at a depth of 0.0 Å for Rh and 0.4 Å for Ho", "note": "The lattice lengths are the unstrained crystal's, and the bare levels the strained film's.", "bare_work_function_eV": 4.03}, "fit": "3 cells of HoRh(111) on 7 of WS₂(0001), with [11-2] along [5-4-10], in 60.8 Å² and 120 atoms; the film is strained by +1.4% and +1.4% in the plane and −1.2% along its normal", "values": {"electron_barrier_eV": 0.49, "hole_barrier_eV": 1.02, "work_of_separation_J_per_m2": 1.24, "shortest_distance_across_A": 2.32, "interface_dipole_eV": -0.41}, "standard_errors": {}, "definitions": {"electron_barrier_eV": "The substrate's conduction edge less the Fermi level.", "hole_barrier_eV": "The Fermi level less the substrate's valence edge.", "work_of_separation_J_per_m2": "The energy to part the interface into two relaxed slabs, with the film still strained.", "shortest_distance_across_A": "The shortest distance between an atom of the substrate and one of the film.", "interface_dipole_eV": "How far joining raises the film's levels against the substrate's, from where a common vacuum level puts them."}, "search": ["the learned potential PET-MAD, with D3's dispersion, relaxed 32 placings of 2 pairs of endings, and has a work of separation of 1.67 J/m² for this one", "WS₂ ends, before relaxing and in one cell of its face, in S, W at 1.6 Å", "HoRh ends, before relaxing and in one cell of its face, in Rh, Ho at 1.0 Å, Rh at 1.9 Å, Ho at 2.9 Å", "the potential has no spin, and was given Y in place of Ho"], "other_endings": ["in the same DFT with HoRh ending in Ho, Rh at 1.0 Å, Ho at 1.9 Å, Rh at 2.9 Å, which ranks 0.38 J/m² behind: electron barrier 0.38 eV, hole barrier 1.12 eV, dipole −1.52 eV and work of separation 0.85 J/m², with a bare work function of 2.81 eV for HoRh and Ho–S nearest across (its joined cell's furthest atom, of Ho, moved 0.28 Å)"], "bonding": "shortest distance across 2.32 Å (Rh–S, the film's atom first); contacts within 1.17 times their covalent radii and 0.7 Å of both atoms' shortest: Rh–S 9.9 per nm² at 2.32–2.86 Å, Ho–S 6.6 per nm² at 2.80–3.10 Å", "structure": {"cell_A": [[-1.584, 8.229, 0.0], [-6.335, -5.486, 0.0], [0.0, 0.0, 48.0]], "symbols": "S W S S W S S W S S W S S W S S W S S W S S W S S W S S W S S W S S W S S W S S W S S W S S W S S W S S W S S W S S W S S W S S W S S W S S W S S W S S W S S W S S W S Ho Rh Ho Rh Ho Rh Ho Rh Ho Rh Ho Rh Ho Rh Ho Rh Ho Rh Ho Rh Ho Rh Ho Rh Ho Rh Ho Rh Ho Rh Ho Rh Ho Rh Ho Rh", "substrate_atoms": 84, "positions_from_the_learned_potential_A": [[-3.17, -1.83, 6.93], [-4.75, -0.92, 8.49], [-3.17, -1.83, 10.05], [-4.75, -0.91, 13.1], [-3.17, -1.83, 14.67], [-4.75, -0.91, 16.23], [-3.17, -1.83, 19.31], [-4.75, -0.91, 20.88], [-3.17, -1.83, 22.44], [-4.75, -0.91, 25.47], [-3.15, -1.83, 27.03], [-4.75, -0.91, 28.55], [-4.75, 0.91, 6.93], [-6.34, 1.83, 8.49], [-4.75, 0.91, 10.05], [-6.33, 1.83, 13.1], [-4.75, 0.91, 14.67], [-6.33, 1.83, 16.23], [-4.75, 0.91, 19.31], [-6.33, 1.83, 20.88], [-4.75, 0.91, 22.44], [-6.34, 1.84, 25.5], [-4.75, 0.93, 27.03], [-6.32, 1.85, 28.64], [-1.58, 0.91, 6.93], [-3.17, 1.83, 8.49], [-1.58, 0.91, 10.05], [-3.17, 1.83, 13.1], [-1.58, 0.91, 14.67], [-3.17, 1.83, 16.23], [-1.58, 0.91, 19.31], [-3.17, 1.83, 20.88], [-1.58, 0.91, 22.44], [-3.16, 1.84, 25.49], [-1.59, 0.92, 27.06], [-3.19, 1.83, 28.66], [-3.17, 3.66, 6.93], [-4.75, 4.57, 8.49], [-3.17, 3.66, 10.05], [-4.75, 4.57, 13.1], [-3.17, 3.66, 14.67], [-4.75, 4.57, 16.23], [-3.17, 3.66, 19.31], [-4.75, 4.57, 20.88], [-3.17, 3.66, 22.44], [-4.74, 4.56, 25.49], [-3.16, 3.66, 27.07], [-4.74, 4.6, 28.65], [-6.33, 3.66, 6.93], [-6.34, -3.66, 8.49], [-6.33, 3.66, 10.05], [-6.33, -3.66, 13.1], [-6.33, 3.66, 14.67], [-6.33, -3.66, 16.23], [-6.33, 3.66, 19.31], [-6.33, -3.66, 20.88], [-6.33, 3.66, 22.44], [-6.34, -3.67, 25.5], [-6.32, 3.67, 27.06], [-6.35, -3.65, 28.63], [-6.33, -1.83, 6.93], [-1.58, 4.57, 8.49], [-6.33, -1.83, 10.05], [-1.58, 4.57, 13.1], [-6.33, -1.83, 14.67], [-1.58, 4.57, 16.23], [-6.33, -1.83, 19.31], [-1.58, 4.57, 20.88], [-6.33, -1.83, 22.44], [-1.59, 4.57, 25.49], [-6.34, -1.83, 27.03], [-1.56, 4.56, 28.65], [-1.58, 6.4, 6.93], [-1.58, -0.92, 8.49], [-1.58, 6.4, 10.05], [-1.58, -0.91, 13.1], [-1.58, 6.4, 14.67], [-1.58, -0.91, 16.23], [-1.58, 6.4, 19.31], [-1.58, -0.91, 20.88], [-1.58, 6.4, 22.44], [-1.56, -0.91, 25.5], [-1.58, 6.39, 27.06], [-1.57, -0.92, 28.64], [-5.78, 4.58, 41.07], [-3.14, 3.66, 40.04], [-5.25, 1.83, 39.15], [-5.78, 4.57, 38.26], [-3.14, 3.66, 37.2], [-5.25, 1.83, 36.26], [-5.78, 4.58, 35.25], [-3.14, 3.66, 34.25], [-5.25, 1.87, 33.33], [-5.75, 4.6, 32.4], [-3.14, 3.67, 31.08], [-5.15, 1.73, 30.67], [-7.37, 0.0, 41.07], [-4.73, -0.92, 40.04], [-6.84, -2.74, 39.15], [-7.37, 0.0, 38.26], [-4.72, -0.91, 37.2], [-6.84, -2.74, 36.26], [-7.36, -0.0, 35.25], [-4.73, -0.92, 34.31], [-0.53, 2.71, 33.34], [-7.36, -0.04, 32.4], [-4.74, -0.92, 31.33], [-6.8, -2.62, 30.69], [-2.62, 0.92, 41.07], [-7.9, 2.74, 40.04], [-3.67, 6.4, 39.15], [-2.61, 0.91, 38.26], [-7.89, 2.74, 37.2], [-3.67, 6.4, 36.26], [-2.62, 0.91, 35.25], [-7.89, 2.74, 34.22], [-3.63, 6.39, 33.34], [-2.65, 0.93, 32.4], [-7.89, 2.74, 31.17], [-2.24, -1.85, 30.68]], "relaxed_positions_A": [[-3.17, -1.83, 6.93], [-4.75, -0.92, 8.49], [-3.17, -1.83, 10.05], [-4.75, -0.91, 13.1], [-3.17, -1.83, 14.67], [-4.75, -0.91, 16.23], [-3.17, -1.83, 19.31], [-4.75, -0.91, 20.88], [-3.17, -1.83, 22.44], [-4.75, -0.91, 25.5], [-3.16, -1.83, 27.06], [-4.75, -0.91, 28.59], [-4.75, 0.91, 6.93], [-6.34, 1.83, 8.49], [-4.75, 0.91, 10.05], [-6.33, 1.83, 13.1], [-4.75, 0.91, 14.67], [-6.33, 1.83, 16.23], [-4.75, 0.91, 19.31], [-6.33, 1.83, 20.88], [-4.75, 0.91, 22.44], [-6.34, 1.84, 25.53], [-4.75, 0.93, 27.06], [-6.32, 1.84, 28.69], [-1.58, 0.91, 6.93], [-3.17, 1.83, 8.49], [-1.58, 0.91, 10.05], [-3.17, 1.83, 13.1], [-1.58, 0.91, 14.67], [-3.17, 1.83, 16.23], [-1.58, 0.91, 19.31], [-3.17, 1.83, 20.88], [-1.58, 0.91, 22.44], [-3.16, 1.85, 25.52], [-1.6, 0.93, 27.09], [-3.19, 1.83, 28.7], [-3.17, 3.66, 6.93], [-4.75, 4.57, 8.49], [-3.17, 3.66, 10.05], [-4.75, 4.57, 13.1], [-3.17, 3.66, 14.67], [-4.75, 4.57, 16.23], [-3.17, 3.66, 19.31], [-4.75, 4.57, 20.88], [-3.17, 3.66, 22.44], [-4.74, 4.56, 25.52], [-3.17, 3.66, 27.1], [-4.74, 4.6, 28.7], [-6.33, 3.66, 6.93], [-6.34, -3.66, 8.49], [-6.33, 3.66, 10.05], [-6.33, -3.66, 13.1], [-6.33, 3.66, 14.67], [-6.33, -3.66, 16.23], [-6.33, 3.66, 19.31], [-6.33, -3.66, 20.88], [-6.33, 3.66, 22.44], [-6.34, -3.67, 25.53], [-6.32, 3.66, 27.09], [-6.35, -3.65, 28.68], [-6.33, -1.83, 6.93], [-1.58, 4.57, 8.49], [-6.33, -1.83, 10.05], [-1.58, 4.57, 13.1], [-6.33, -1.83, 14.67], [-1.58, 4.57, 16.23], [-6.33, -1.83, 19.31], [-1.58, 4.57, 20.88], [-6.33, -1.83, 22.44], [-1.6, 4.58, 25.52], [-6.34, -1.83, 27.06], [-1.56, 4.56, 28.69], [-1.58, 6.4, 6.93], [-1.58, -0.92, 8.49], [-1.58, 6.4, 10.05], [-1.58, -0.91, 13.1], [-1.58, 6.4, 14.67], [-1.58, -0.91, 16.23], [-1.58, 6.4, 19.31], [-1.58, -0.91, 20.88], [-1.58, 6.4, 22.44], [-1.57, -0.91, 25.53], [-1.58, 6.39, 27.09], [-1.59, -0.92, 28.68], [-5.77, 4.57, 41.0], [-3.13, 3.65, 39.97], [-5.24, 1.82, 39.07], [-5.77, 4.56, 38.18], [-3.13, 3.65, 37.13], [-5.24, 1.82, 36.18], [-5.77, 4.58, 35.21], [-3.13, 3.65, 34.23], [-5.26, 1.86, 33.35], [-5.74, 4.59, 32.4], [-3.14, 3.66, 31.17], [-5.16, 1.73, 30.7], [-7.36, -0.0, 41.0], [-4.72, -0.92, 39.97], [-6.83, -2.75, 39.07], [-7.35, -0.01, 38.18], [-4.71, -0.92, 37.13], [-6.82, -2.75, 36.18], [-7.35, -0.02, 35.21], [-4.71, -0.92, 34.29], [-0.52, 2.72, 33.35], [-7.36, -0.04, 32.41], [-4.73, -0.91, 31.38], [-6.79, -2.63, 30.72], [-2.6, 0.91, 41.0], [-7.88, 2.73, 39.97], [-3.66, 6.39, 39.07], [-2.6, 0.91, 38.18], [-7.88, 2.73, 37.13], [-3.66, 6.39, 36.18], [-2.61, 0.91, 35.21], [-7.88, 2.74, 34.2], [-3.64, 6.39, 33.35], [-2.65, 0.93, 32.41], [-7.9, 2.74, 31.28], [-2.23, -1.86, 30.7]], "largest_force_eV_per_A": 0.02}, "run_times": ["structure search with the learned potential PET-MAD and D3 (120 atoms): 123 s on 16 vCPUs (AMD EPYC).", "r²SCAN+rVV10 potentials and edges of a bulk crystal in our DFT code (6 atoms): 7 s on 16 vCPUs (AMD EPYC).", "HSE06 band edges of a bulk crystal in our DFT code (6 atoms): 10 s on 16 vCPUs (AMD EPYC).", "r²SCAN+rVV10 relaxation of a slab in our DFT code, 5 runs (36 to 120 atoms): 22 to 168 s each on 16 vCPUs (AMD EPYC).", "r²SCAN+rVV10 single point of a slab in our DFT code, 2 runs (120 atoms): 234 to 319 s each on 60 vCPUs (AMD EPYC, Intel Xeon).", "r²SCAN+rVV10 single point of a slab in our DFT code, 3 runs (36 to 84 atoms): 161 to 187 s each on 16 vCPUs (AMD EPYC, Intel Xeon)."]}